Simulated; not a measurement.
{"reaction": "MoF5 + (CH3)3CNH2 → Mo((CH3)3CNH)F4 + HF", "what": "Protolysis in the gas: the (CH3)3CNH of (CH3)3CNH2 takes the place of F on Mo, and that leaves with its H.", "about": "One reaction of two uncharged molecules in the gas. The first is a precursor for atomic layer or chemical vapour deposition, a fragment of one or the product of its earlier exchanges, and the other a co-reactant, etchant, by-product or radical that it may meet. Such reactions run where doses overlap, and are only analogues of those on a surface. The reaction was listed by rule, so the same pair may react faster in another way, and its molecules may never have been made. Each is taken as a monomer, though some, such as BH3 and many of Al's, dimerise. Formulas show which atoms are joined, and no multiple bonds.", "method": {"program": "PySCF 2.15.1, in Gaussian basis sets with density fitting. Elements beyond Kr have scalar-relativistic core potentials, and lighter ones no relativity.", "search": "The learned potential OrbMol-v2 searched each molecule's shapes, conformers and spins. It sought the path from random guesses with the bonds half made, and by drawing the free molecules together, and followed each saddle down on both sides. Isomers of one complex are taken to interconvert freely.", "structures": "The lowest few forms of each molecule and the lowest path's saddles were relaxed in ωB97X-D3(BJ), in def2-TZVP with def2-SVP on C and H. So were that path's intermediates, and the reactants' complex and the deepest one where the potential binds them by over 34 kJ/mol, in one whole spin. That functional also gave the harmonic vibrations (by finite differences), the dipoles, the Mayer bond orders and the Hirshfeld charges, whose free atoms are spherical, spin-restricted Hartree–Fock ones.", "energies": "Single points on those structures in def2-TZVPD, with no counterpoise correction. ωB97M-V is the main method, and each molecule has the spin that is lowest in it. Open shells are unrestricted, and so is a singlet saddle, pair's complex or molecule with a partly filled d shell, where ωB97X-D3(BJ) finds that lower. Those states were tested for stability only in that functional, from which the others start. The d⁰ molecules of Cr, Ru and Os were tested too, unless a doubt says otherwise, but are taken as open shells only where all four functionals prefer that by 8 kJ/mol or more, since exact exchange favours it. Other singlet molecules are restricted and untested. r²SCAN has no exact exchange, and usually puts barriers too low. Spin–orbit coupling is left out, but for the levels of free O, OH and halogen atoms, which are from separate first-order PBE0 runs in our DFT code.", "thermal_terms": "Ideal gases at 1 bar, of rigid rotors with unscaled harmonic vibrations, each in one conformer. The entropy of modes under about 100 cm⁻¹ is damped by Grimme's formula. All the methods share these terms.", "rates": "Transition-state theory from the free reactants over each saddle, with Eckart's tunnelling. That is in series with their meeting, as hard spheres 5 Å across, and with the products' parting, by detailed balance with such a meeting (or for a single product, with its falling apart at kT/h). They're forward rates, in the limit of high pressure, with any complex in a steady state. An error of 10 kJ/mol changes one eightfold at 300 °C. The shared entropies' error can be tenfold too, and isn't in the spread."}, "known_errors": ["Against measurements on small molecules, ωB97M-V missed three of our five marks. Its reaction enthalpies are off by 7 kJ/mol on average (8%) in 27 cases with no transition metal, which passed, and by 20 (24%) in 14 with one, which missed. Its 16 rates of abstraction are off threefold on average, which passed. Its 12 other rates are off twentyfold, and their changes between like cases by 106%, which missed. The worst are its only two of transition metals: Ti(NMe2)4 with NH3 is ten million times too slow, for no known reason, and Fe(CO)4 with H2, which changes spin, 20,000 times too fast. Its 20 activation energies are off by 7 kJ/mol (42%), which missed. In that order CCSD(T), which lacks that Ti case, is off by 6%, 16%, elevenfold, eightfold and 21%. Four more cases have no calculated rate. Nearly all the rates are of silanes and germanes, and none is of Mo, W, Ru, Rh or Ir, nor of an exchange between centres, a silylation, an addition to an oxo or a transfer of O.", "In 47 random cases with a rate, most of them small, a separate search from other random starts gave one over ten times higher in 1 (2%), by 300,000 times, and over ten times lower in 2.", "DFT refines only the potential's lowest saddle for a stage, unless that fails. "], "molecules": {"MoF5": {"spin": "doublet", "reacting_bonds": ["Mo–F 1.81 Å, order 0.96"], "charges_e": ["Mo +1.08"], "dipole_D": 0.73, "symmetry_number": 2}, "(CH3)3CNH2": {"spin": "singlet", "reacting_bonds": ["H–N 1.02 Å, order 0.99"], "dipole_D": 1.29, "symmetry_number": 1}, "Mo((CH3)3CNH)F4": {"spin": "doublet", "reacting_bonds": ["Mo–N 1.85 Å, order 1.36"], "charges_e": ["Mo +0.96"], "dipole_D": 4.12, "symmetry_number": 1}, "HF": {"spin": "singlet", "reacting_bonds": ["H–F 0.93 Å, order 0.97"], "dipole_D": 1.9, "symmetry_number": 1}}, "reaction_enthalpy_at_298_K_kJ_mol": {"ωB97M-V": -42.5, "PW6B95-D3(BJ)": -49.0, "PBE0-D3(BJ)": -49.7, "r²SCAN-D4": -37.4, "range": "12.3 kJ/mol, 28% of their mean size", "signs": "agree"}, "of_which_zero_point_kJ_mol": -5.6, "reaction_entropy_at_298_K_J_mol_K": -43.6, "ωB97M-V_reaction_free_energy_at_1_bar_kJ_mol": {"100 °C": -26.0, "200 °C": -21.7, "300 °C": -17.5, "400 °C": -13.5}, "paths": [{"whole_spin": "doublet", "tries": 176, "path": "The lowest found. A lower one may exist.", "stages": [{"saddle_between": "the reactants' complex and the products' complex, by descents on the potential, whose saddle is like this one", "imaginary_mode_cm-1": "201i", "enthalpy_over_the_free_reactants_at_298_K_kJ_mol": {"ωB97M-V": -16.0, "PW6B95-D3(BJ)": -16.7, "PBE0-D3(BJ)": -21.0, "r²SCAN-D4": -21.9, "range": "5.9 kJ/mol, 31% of their mean size", "signs": "agree"}, "of_which_zero_point_kJ_mol": -0.3, "entropy_at_298_K_J_mol_K": -190.4, "parting": ["Mo–F 2.36 Å, order 0.34", "H–N 1.51 Å, order 0.19"], "forming": ["Mo–N 1.98 Å, order 0.95", "H–F 1.02 Å, order 0.72"], "charge_on_the_first_reactants_atoms_e": -0.14, "spin_on_them": 0.98, "structure_Å": "Mo 0.00 0.00 0.00; F 0.19 -1.74 0.68; F -0.07 1.72 -0.74; F -1.55 0.25 0.91; F -1.75 -0.71 -1.42; F 1.54 0.46 0.83; C 2.49 0.69 -2.37; H 3.18 0.09 -1.76; H 2.15 1.55 -1.77; H 3.06 1.08 -3.23; C 1.31 -0.16 -2.86; C 1.82 -1.31 -3.74; H 0.99 -1.95 -4.07; H 2.32 -0.90 -4.63; H 2.55 -1.93 -3.20; C 0.31 0.69 -3.64; H -0.12 1.48 -3.01; H -0.52 0.07 -4.02; H 0.81 1.16 -4.50; N 0.63 -0.81 -1.69; H 1.01 -1.73 -1.50; H -0.87 -0.95 -1.87"}], "lowest_complexes_found": [{"what": "the reactants' complex", "enthalpy_over_the_free_reactants_at_298_K_kJ_mol": {"ωB97M-V": -152.4, "PW6B95-D3(BJ)": -150.1, "PBE0-D3(BJ)": -148.6, "r²SCAN-D4": -150.3, "range": "3.8 kJ/mol, 3% of their mean size", "signs": "agree"}, "entropy_at_298_K_J_mol_K": -188.5, "parting": ["Mo–F 1.83 Å, order 0.94", "H–N 1.02 Å, order 0.95"], "forming": ["Mo–N 2.24 Å, order 0.49", "H–F 2.46 Å, order 0.00"], "charge_on_the_first_reactants_atoms_e": -0.27, "spin_on_them": 0.98}]}], "rates": {"°C": [100, 200, 300, 400], "log10_rate_constant_cm3_per_molecule_and_s": {"ωB97M-V": [-14.2, -14.5, -14.6, -14.7], "PW6B95-D3(BJ)": [-14.1, -14.4, -14.6, -14.7], "PBE0-D3(BJ)": [-13.5, -13.9, -14.2, -14.3], "r²SCAN-D4": [-13.3, -13.8, -14.1, -14.3], "range": [0.9, 0.7, 0.5, 0.4]}, "ωB97M-V_log10_chance_per_collision": [-4.6, -5.0, -5.2, -5.3], "ωB97M-V_limited_at_300_°C_by": "a saddle", "ωB97M-V_tunnelling_factor_at_the_highest_saddle": [1.0, 1.0, 1.0, 1.0]}, "doubts": ["Some of these results are doubtful; see the notes after them."], "notes_on_the_results": {"doubts": ["Its highest saddle lies below the free reactants in electronic energy, where transition-state theory overstates the rate. No barrier was sought on the way into the complex before it."]}, "run_times": ["search over shapes, conformers and spins, with the learned potential OrbMol-v2, 4 runs (2 to 20 atoms): 12 to 44 s each on 4 vCPUs (AMD EPYC, Intel Xeon).", "ωB97X-D3(BJ) relaxations and vibrations, and single points in four functionals, in PySCF, 2 runs (6 to 20 atoms): 1,001 to 2,155 s each on 16 vCPUs (AMD EPYC).", "ωB97X-D3(BJ) relaxations and vibrations, and single points in four functionals, in PySCF, 2 runs (2 to 16 atoms): 10 to 340 s each on 4 vCPUs (AMD EPYC).", "search for a reaction's path, with the learned potential OrbMol-v2, 2 runs (22 atoms): 1,152 to 1,159 s each on 16 vCPUs (AMD EPYC).", "ωB97X-D3(BJ) saddle search and vibrations, and single points in four functionals, in PySCF (22 atoms): 3,717 s on 16 vCPUs (AMD EPYC).", "ωB97X-D3(BJ) relaxation of a complex, its vibrations, and single points in four functionals, in PySCF (22 atoms): 3,202 s on 16 vCPUs (AMD EPYC)."]}